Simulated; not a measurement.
{"material": "P6₃/mmc InSe(0001) on I4/mmm K₂MgH₄(001)", "family": "junctions of semiconductors and insulators", "design": {"substrate": "K2MgH4", "film": "InSe", "fit": 1}, "method": "One abrupt interface between two stoichiometric slabs in vacuum, at 0 K, with the film strained to the substrate. Indices are on the axes of each space group's standard setting. Each crystal was relaxed beforehand in r²SCAN+rVV10 in VASP. The learned potential PET-MAD ranked its faces and endings, and with D3 chose the arrangement, and but for magnetic metals and some other magnets set the film's thinning and inner displacements and each slab's far face, which DFT holds as they are. r²SCAN+rVV10 in our DFT code (PAW, 480 eV, dipole correction) relaxed up to 6 Å on each side of the interface, and the same atoms of each slab alone, for up to three pairs of endings. The values are those of the pair with the highest work of separation less the cost of its two cuts, which is the potential's less what the bare slabs gain in DFT. Band edges are those of the unstrained bulk crystals in HSE06, plus any spin–orbit shift from r²SCAN in VASP, lined up by the atoms' potentials in each slab's middle, and followed to the interface along any field there.", "check_against_measurements": {"summary": "The valence offsets were compared with published measurements on 103 pairs, whatever face was measured, and the conduction offsets on 40, many of them derived from measured gaps. They were 0.91 and 0.93 eV off (root mean square). Half of the valence offsets were within 0.38 eV, but 19 missed by over 1 eV, and the worst by 3.9 eV. Sorted afterwards, those with a face that is said to be made neutral by a partly filled plane, or with a warning of a field, did no better than predicting no change, and those with a gap of over 6 eV were about 1.2 eV off. The work and the dipole are unchecked. About a fifth of the library was added after this comparison: most of its magnets, ordered alloys and semimetals, every crystal of over 24 atoms, and those with Pr, Nd or a noble gas.", "properties": {"valence offset": {"bar": "missed, with a mean error in a change of 0.92 eV, against a bar of 0.35 and 1.76 for predicting no change", "least_change_taken_as_resolved": "0.95 eV"}, "conduction offset": {"bar": "missed, with a mean error in a change of 0.70 eV, against a bar of 0.35 and 1.42 for predicting no change", "least_change_taken_as_resolved": "0.95 eV"}}}, "known_limit": "Our DFT code often warns that a k-mesh, which is shifted off Γ, lacks the crystal's symmetry. For 107 bulk crystals with that warning, the HSE06 gaps were within 0.1 eV of VASP's. Its effect on the slabs is untested.", "warnings": ["Nothing tests how far the two crystals would react in time, or whether this interface could be grown. Other faces, endings or oxygen contents can give very different values."], "caution": "Some of these results are doubtful; see the notes after them.", "substrate": {"formula": "K2MgH4", "space_group": "I4/mmm", "lattice_lengths_A": [3.986, 3.986, 13.451], "face": "(001)", "cells_in_the_ending": 1, "outer_planes_before_relaxing": "KH, MgH₂ at 2.0 Å", "on_the_relaxed_bare_face": "each element's outermost atom lies at a depth of 0.0 Å for H, 0.0 Å for K and 2.0 Å for Mg", "hse06_gap_eV": 4.6, "r2scan_rvv10_gap_without_spin_orbit_coupling_eV": 4.06, "spin_orbit_coupling_included": false, "bare_ionisation_energy_eV": 4.19, "bare_electron_affinity_eV": -0.42}, "film": {"formula": "InSe", "space_group": "P6_3/mmc", "lattice_lengths_A": [4.026, 4.026, 16.911], "face": "(0001)", "cells_in_the_ending": 1, "outer_planes_before_relaxing": "Se, In at 1.3 Å", "on_the_relaxed_bare_face": "each element's outermost atom lies at a depth of 0.0 Å for Se and 1.3 Å for In", "note": "The lattice lengths are the unstrained crystal's, and the bare levels the strained film's.", "hse06_gap_eV": 1.12, "r2scan_rvv10_gap_without_spin_orbit_coupling_eV": 0.81, "spin_orbit_coupling_included": true, "bare_ionisation_energy_eV": 5.64, "bare_electron_affinity_eV": 4.52}, "fit": "6 cells of InSe(0001) on 5 of K₂MgH₄(001), with [11-20] along [010], in 79.4 Å² and 177 atoms; the film is strained by −1.0% and −4.7% in the plane and +1.8% along its normal", "values": {"valence_offset_eV": -0.94, "conduction_offset_eV": -4.42, "work_of_separation_J_per_m2": 0.2, "shortest_distance_across_A": 3.23, "interface_dipole_eV": 0.51, "alignment": "staggered (type II), with the lower conduction edge in InSe and the higher valence edge in K₂MgH₄"}, "standard_errors": {"valence_offset_eV": 0.2, "conduction_offset_eV": 0.2, "interface_dipole_eV": 0.2}, "definitions": {"valence_offset_eV": "The film's valence edge less the substrate's.", "conduction_offset_eV": "The film's conduction edge less the substrate's.", "work_of_separation_J_per_m2": "The energy to part the interface into two relaxed slabs, with the film still strained.", "shortest_distance_across_A": "The shortest distance between an atom of the substrate and one of the film.", "interface_dipole_eV": "How far joining raises the film's levels against the substrate's, from where a common vacuum level puts them.", "standard_errors": "Rough allowances for tied endings, a field in a slab, charge in r²SCAN's bands or a semimetal's gap on the k-mesh. They aren't statistical, and leave out the method's own error."}, "search": ["the learned potential PET-MAD, with D3's dispersion, relaxed 32 placings, and has a work of separation of 0.42 J/m² for this one", "K₂MgH₄ ends, before relaxing and in one cell of its face, in KH, MgH₂ at 2.0 Å", "InSe ends, before relaxing and in one cell of its face, in Se, In at 1.3 Å"], "other_endings": [], "bonding": "shortest distance across 3.23 Å (Se–H, the film's atom first); contacts within 1.17 times their covalent radii and 0.7 Å of both atoms' shortest: Se–K 5.0 per nm² at 3.36–3.78 Å", "structure": {"cell_A": [[3.986, 0.0, 0.0], [0.0, 19.931, 0.0], [0.0, 0.0, 57.6]], "symbols": "H K Mg H H K H H K Mg H H K H H K Mg H H K H H K Mg H H K H H K Mg H H K H H K Mg H H K H H K Mg H H K H H K Mg H H K H H K Mg H H K H H K Mg H H K H H K Mg H H K H H K Mg H H K H H K Mg H H K H H K Mg H H K H H K Mg H H K H Se In In Se Se In In Se Se In In Se Se In In Se Se In In Se Se In In Se Se In In Se Se In In Se Se In In Se Se In In Se Se In In Se Se In In Se Se In In Se Se In In Se Se In In Se Se In In Se Se In In Se Se In In Se", "substrate_atoms": 105, "positions_from_the_learned_potential_A": [[3.98, 19.93, 7.18], [1.99, 1.99, 7.22], [3.98, 0.0, 9.16], [1.99, 0.0, 9.17], [0.0, 1.99, 9.18], [1.99, 1.99, 11.09], [3.98, 19.93, 11.16], [1.99, 1.99, 13.86], [0.0, 0.0, 13.91], [1.99, 1.99, 15.86], [0.0, 1.99, 15.86], [1.99, 0.0, 15.86], [0.0, 0.0, 17.81], [1.99, 1.99, 17.86], [0.0, 19.92, 20.52], [2.0, 1.99, 20.64], [0.01, 19.93, 22.55], [2.0, 0.0, 22.49], [0.01, 2.0, 22.47], [2.0, 2.0, 24.46], [0.01, 3.98, 24.46], [3.98, 3.98, 7.18], [1.99, 5.97, 7.22], [3.98, 3.99, 9.16], [1.99, 3.99, 9.17], [0.0, 5.98, 9.18], [1.99, 5.98, 11.09], [3.98, 3.98, 11.16], [1.99, 5.98, 13.86], [0.0, 3.99, 13.91], [1.99, 5.98, 15.86], [0.0, 5.98, 15.86], [1.99, 3.99, 15.86], [0.0, 3.99, 17.81], [1.99, 5.98, 17.86], [0.01, 4.0, 20.51], [2.0, 5.99, 20.66], [0.01, 4.0, 22.54], [2.0, 4.0, 22.49], [0.01, 5.99, 22.51], [2.0, 5.98, 24.6], [0.01, 7.99, 24.49], [3.98, 7.97, 7.18], [1.99, 9.96, 7.22], [3.98, 7.97, 9.16], [1.99, 7.98, 9.17], [0.0, 9.97, 9.18], [1.99, 9.96, 11.09], [3.98, 7.97, 11.16], [1.99, 9.97, 13.86], [0.0, 7.97, 13.91], [1.99, 9.97, 15.86], [0.0, 9.97, 15.86], [1.99, 7.97, 15.86], [0.0, 7.97, 17.81], [1.99, 9.97, 17.86], [0.01, 7.97, 20.52], [2.0, 9.96, 20.65], [0.01, 7.98, 22.57], [2.0, 7.98, 22.51], [0.01, 9.96, 22.49], [2.01, 9.99, 24.55], [0.01, 11.95, 24.44], [3.98, 11.95, 7.18], [1.99, 13.95, 7.22], [3.98, 11.96, 9.16], [1.99, 11.96, 9.17], [0.0, 13.95, 9.18], [1.99, 13.95, 11.09], [3.98, 11.96, 11.16], [1.99, 13.95, 13.86], [0.0, 11.96, 13.91], [1.99, 13.95, 15.86], [0.0, 13.95, 15.86], [1.99, 11.96, 15.86], [0.0, 11.96, 17.81], [1.99, 13.95, 17.86], [0.01, 11.97, 20.52], [2.0, 13.97, 20.67], [0.01, 11.96, 22.54], [2.0, 11.96, 22.49], [0.01, 13.96, 22.52], [2.0, 13.92, 24.59], [0.01, 15.95, 24.52], [3.98, 15.94, 7.18], [1.99, 17.93, 7.22], [3.98, 15.94, 9.16], [1.99, 15.95, 9.17], [0.0, 17.94, 9.18], [1.99, 17.93, 11.09], [3.98, 15.94, 11.16], [1.99, 17.94, 13.86], [0.0, 15.94, 13.91], [1.99, 17.94, 15.86], [0.0, 17.94, 15.86], [1.99, 15.94, 15.86], [0.0, 15.94, 17.81], [1.99, 17.94, 17.86], [0.01, 15.95, 20.54], [2.0, 17.93, 20.67], [0.01, 15.95, 22.59], [2.0, 15.95, 22.54], [0.01, 17.94, 22.53], [2.0, 17.95, 24.65], [0.01, 0.04, 24.46], [3.95, 12.17, 50.42], [1.96, 13.23, 49.09], [1.95, 13.25, 46.31], [3.95, 12.17, 44.98], [1.96, 13.24, 41.82], [3.95, 12.16, 40.49], [3.95, 12.16, 37.7], [1.96, 13.23, 36.37], [3.95, 12.17, 33.21], [1.96, 13.24, 31.89], [1.96, 13.22, 29.11], [3.95, 12.17, 27.73], [1.96, 8.84, 50.42], [3.95, 9.91, 49.09], [3.95, 9.92, 46.31], [1.95, 8.85, 44.98], [3.95, 9.92, 41.82], [1.96, 8.84, 40.49], [1.96, 8.84, 37.7], [3.95, 9.91, 36.37], [1.96, 8.85, 33.21], [3.95, 9.92, 31.89], [3.95, 9.92, 29.1], [1.96, 8.84, 27.76], [3.95, 5.52, 50.42], [1.96, 6.59, 49.09], [1.95, 6.6, 46.31], [3.95, 5.53, 44.98], [1.96, 6.59, 41.82], [3.95, 5.52, 40.49], [3.95, 5.52, 37.7], [1.96, 6.59, 36.37], [3.95, 5.52, 33.21], [1.96, 6.59, 31.89], [1.96, 6.59, 29.11], [3.95, 5.52, 27.74], [1.96, 2.2, 50.42], [3.95, 3.27, 49.09], [3.95, 3.28, 46.31], [1.95, 2.21, 44.98], [3.95, 3.27, 41.82], [1.96, 2.2, 40.49], [1.96, 2.19, 37.7], [3.95, 3.27, 36.37], [1.96, 2.2, 33.21], [3.95, 3.28, 31.89], [3.96, 3.28, 29.11], [1.96, 2.18, 27.79], [3.95, 18.81, 50.42], [1.96, 19.88, 49.09], [1.95, 19.89, 46.31], [3.95, 18.82, 44.98], [1.96, 19.88, 41.82], [3.95, 18.81, 40.49], [3.95, 18.8, 37.7], [1.96, 19.88, 36.37], [3.95, 18.81, 33.21], [1.96, 19.88, 31.89], [1.96, 19.85, 29.1], [3.96, 18.78, 27.74], [1.96, 15.49, 50.42], [3.95, 16.56, 49.09], [3.95, 16.57, 46.31], [1.95, 15.49, 44.98], [3.95, 16.56, 41.82], [1.96, 15.49, 40.49], [1.96, 15.48, 37.7], [3.95, 16.56, 36.37], [1.96, 15.49, 33.21], [3.95, 16.56, 31.89], [3.95, 16.54, 29.11], [1.96, 15.47, 27.75]], "relaxed_positions_A": [[3.98, 19.93, 7.18], [1.99, 1.99, 7.22], [3.98, 0.0, 9.16], [1.99, 0.0, 9.17], [0.0, 1.99, 9.18], [1.99, 1.99, 11.09], [3.98, 19.93, 11.16], [1.99, 1.99, 13.86], [0.0, 0.0, 13.91], [1.99, 1.99, 15.86], [0.0, 1.99, 15.86], [1.99, 0.0, 15.86], [0.0, 0.0, 17.81], [1.99, 1.99, 17.86], [0.01, 19.92, 20.56], [2.0, 2.0, 20.61], [0.01, 19.93, 22.56], [2.0, -0.01, 22.56], [0.01, 2.0, 22.54], [2.0, 2.0, 24.45], [0.01, 3.97, 24.55], [3.98, 3.98, 7.18], [1.99, 5.97, 7.22], [3.98, 3.99, 9.16], [1.99, 3.99, 9.17], [0.0, 5.98, 9.18], [1.99, 5.98, 11.09], [3.98, 3.98, 11.16], [1.99, 5.98, 13.86], [0.0, 3.99, 13.91], [1.99, 5.98, 15.86], [0.0, 5.98, 15.86], [1.99, 3.99, 15.86], [0.0, 3.99, 17.81], [1.99, 5.98, 17.86], [0.01, 4.0, 20.56], [2.0, 5.99, 20.62], [0.01, 4.0, 22.56], [2.0, 4.0, 22.55], [0.01, 5.99, 22.57], [2.0, 5.98, 24.56], [0.01, 7.98, 24.57], [3.98, 7.97, 7.18], [1.99, 9.96, 7.22], [3.98, 7.97, 9.16], [1.99, 7.98, 9.17], [0.0, 9.97, 9.18], [1.99, 9.96, 11.09], [3.98, 7.97, 11.16], [1.99, 9.97, 13.86], [0.0, 7.97, 13.91], [1.99, 9.97, 15.86], [0.0, 9.97, 15.86], [1.99, 7.97, 15.86], [0.0, 7.97, 17.81], [1.99, 9.97, 17.86], [0.01, 7.97, 20.57], [2.0, 9.96, 20.62], [0.01, 7.97, 22.57], [2.0, 7.97, 22.57], [0.01, 9.97, 22.56], [2.0, 9.98, 24.5], [0.01, 11.95, 24.52], [3.98, 11.95, 7.18], [1.99, 13.95, 7.22], [3.98, 11.96, 9.16], [1.99, 11.96, 9.17], [0.0, 13.95, 9.18], [1.99, 13.95, 11.09], [3.98, 11.96, 11.16], [1.99, 13.95, 13.86], [0.0, 11.96, 13.91], [1.99, 13.95, 15.86], [0.0, 13.95, 15.86], [1.99, 11.96, 15.86], [0.0, 11.96, 17.81], [1.99, 13.95, 17.86], [0.01, 11.97, 20.56], [2.0, 13.97, 20.63], [0.01, 11.96, 22.55], [2.0, 11.96, 22.55], [0.01, 13.96, 22.57], [2.0, 13.94, 24.54], [0.01, 15.94, 24.59], [3.98, 15.94, 7.18], [1.99, 17.93, 7.22], [3.98, 15.94, 9.16], [1.99, 15.95, 9.17], [0.0, 17.94, 9.18], [1.99, 17.93, 11.09], [3.98, 15.94, 11.16], [1.99, 17.94, 13.86], [0.0, 15.94, 13.91], [1.99, 17.94, 15.86], [0.0, 17.94, 15.86], [1.99, 15.94, 15.86], [0.0, 15.94, 17.81], [1.99, 17.94, 17.86], [0.01, 15.95, 20.58], [2.0, 17.93, 20.63], [0.01, 15.95, 22.59], [2.0, 15.95, 22.59], [0.01, 17.94, 22.58], [2.0, 17.95, 24.57], [0.01, 0.02, 24.54], [3.95, 12.16, 50.42], [1.96, 13.23, 49.09], [1.96, 13.24, 46.31], [3.95, 12.17, 44.98], [1.96, 13.23, 41.82], [3.95, 12.16, 40.49], [3.95, 12.16, 37.7], [1.96, 13.23, 36.37], [3.95, 12.16, 33.21], [1.96, 13.23, 31.88], [1.96, 13.22, 29.1], [3.95, 12.17, 27.74], [1.96, 8.84, 50.42], [3.95, 9.91, 49.09], [3.95, 9.92, 46.31], [1.96, 8.85, 44.98], [3.95, 9.91, 41.82], [1.96, 8.84, 40.49], [1.96, 8.83, 37.7], [3.95, 9.91, 36.37], [1.96, 8.84, 33.21], [3.95, 9.92, 31.88], [3.95, 9.94, 29.1], [1.96, 8.85, 27.78], [3.95, 5.52, 50.42], [1.96, 6.59, 49.09], [1.96, 6.6, 46.31], [3.95, 5.53, 44.98], [1.96, 6.59, 41.82], [3.95, 5.52, 40.49], [3.95, 5.51, 37.7], [1.96, 6.59, 36.37], [3.95, 5.52, 33.21], [1.96, 6.59, 31.89], [1.96, 6.6, 29.1], [3.95, 5.53, 27.76], [1.96, 2.2, 50.42], [3.95, 3.27, 49.09], [3.95, 3.28, 46.31], [1.96, 2.2, 44.98], [3.95, 3.27, 41.82], [1.96, 2.2, 40.49], [1.96, 2.19, 37.7], [3.95, 3.26, 36.37], [1.96, 2.2, 33.21], [3.95, 3.27, 31.89], [3.95, 3.29, 29.11], [1.96, 2.19, 27.81], [3.95, 18.81, 50.42], [1.96, 19.87, 49.09], [1.96, 19.89, 46.31], [3.95, 18.81, 44.98], [1.96, 19.88, 41.82], [3.95, 18.8, 40.49], [3.95, 18.8, 37.7], [1.96, 19.87, 36.37], [3.95, 18.81, 33.21], [1.96, 19.87, 31.88], [1.96, 19.85, 29.1], [3.95, 18.79, 27.74], [1.96, 15.48, 50.42], [3.95, 16.55, 49.09], [3.95, 16.56, 46.31], [1.96, 15.49, 44.98], [3.95, 16.56, 41.82], [1.96, 15.48, 40.49], [1.96, 15.48, 37.7], [3.95, 16.55, 36.37], [1.96, 15.49, 33.21], [3.95, 16.55, 31.88], [3.95, 16.54, 29.1], [1.96, 15.48, 27.77]], "largest_force_eV_per_A": 0.011}, "notes_on_the_results": {"warnings": ["In r²SCAN's narrower gaps the two crystals' bands overlap, so charge that passes between them may make the offsets too small."]}, "run_times": ["structure search with the learned potential PET-MAD and D3 (177 atoms): 343 s on 16 vCPUs (AMD EPYC).", "r²SCAN+rVV10 potentials and edges of a bulk crystal in our DFT code, 2 runs (7 to 8 atoms): 5 to 8 s each on 16 vCPUs (AMD EPYC, Intel Xeon).", "HSE06 band edges of a bulk crystal in our DFT code, 2 runs (7 to 8 atoms): 7 to 14 s each on 16 vCPUs (AMD EPYC, Intel Xeon).", "r²SCAN+rVV10 relaxation of a slab in our DFT code, 3 runs (72 to 177 atoms): 87 to 994 s each on 16 vCPUs (Intel Xeon).", "r²SCAN+rVV10 single point of a slab in our DFT code, 3 runs (72 to 177 atoms): 49 to 597 s each on 16 vCPUs (Intel Xeon)."]}